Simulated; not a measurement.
{"formula": "Fr2KCrH6", "space_group": "Fm-3m", "property": "effective masses", "method": {"name": "r²SCAN without spin–orbit coupling or phonons, as the bare bands' conductivity masses, averaged over each edge's carriers at 300 K", "program": "The DFT code and BoltzTraP2 26.3.1"}, "notes": ["The distance to the next band is the least at one k-point, among the states within 0.1 eV of the edge.", "The masses are averaged over magnetic domains.", "Spin–orbit coupling splits a degenerate valence top, and in our tests on nine cubic crystals made the holes' density-of-states mass 1.8 times lighter.", "The moments are held in their order, which a real crystal may have lost at 300 K. Another order, even of nearly the same energy, can halve or double a heavy mass.", "Values are capped at 50 mₑ. A heavier mass is only rough, and the interpolation's noise can make it far too light.", "The remaining notes are on the crystal's structure and ground state.", "Nearly all the compounds of Fr from which the hull is built are copies of like elements' compounds, so a missing competing phase is likelier than usual.", "r²SCAN can choose the wrong magnetic order, or give one to a crystal that really has none."], "caution": "Some of these results are doubtful; see the notes after them.", "structure": {"cell": {"a": 9.049}, "sites": [["Fr", "8c", 0.25, 0.25, 0.25], ["K", "4a", 0, 0, 0], ["Cr", "4b", 0.5, 0.5, 0.5], ["H", "24e", 0.3045, 0, 0]], "relaxed_in": "r²SCAN", "starting_structure": "a guess, made by putting other elements into another crystal's structure, with its cell estimated from like compounds, by learned potentials and a fit to DFT's volumes"}, "values": {"electron_mass_mₑ": 2.0, "electron_density_of_states_mass_mₑ": 5.2, "effective_density_of_conduction_states_at_300_K_per_cm3": 3e+20, "distance_to_the_next_conduction_band_of_its_spin_eV": 0.03, "hole_mass_mₑ": "over 50", "hole_density_of_states_mass_mₑ": 33, "effective_density_of_valence_states_at_300_K_per_cm3": 4.7e+21, "distance_to_the_next_valence_band_of_its_spin_eV": 0.0}, "ground_state": {"method": "r²SCAN", "program": "dft", "energy_above_hull_meV_per_atom": 0, "magnetic_order": "antiferromagnetic"}, "notes_on_the_results": {"notes": ["Holes: 66 mₑ in all directions. Their density-of-states mass, with all bands and valleys, is 32.9 mₑ. Two bands of one spin meet at the edge, to within 5 meV.", "HSE06 puts a band edge in another valley, so the masses may differ from these.", "The magnetic cell is twice as large as the crystal's primitive cell. That folds the bands, so the next band can be the same one, brought from another wavevector.", "The remaining notes are on the crystal's structure and ground state.", "Without a U, the gap in r²SCAN of a compound with moments on an open d shell can be several times too narrow."], "on_the_method": {"known_error": "We have no test on magnets or on bands as narrow as its holes', whose masses depend strongly on the functional, and whose real carriers often hop as small polarons."}}, "run_times": {"this_property": ["r²SCAN single point with band energies, 6 runs (20 atoms, 108 k-points, spin-polarised): from 7 s (bands at 1 k-point) to 2.1 min (bands at 320 k-points) on 16 vCPUs, summing to 5.8 min.", "BoltzTraP2, band interpolation and Boltzmann transport (20 atoms, 12 bands, 344 irreducible k-points): 7 s on 4 vCPUs (Intel Xeon).", "Together these used 92 vCPU-minutes."]}}